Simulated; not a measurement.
{"series": "Adsorption of the methylaluminium chlorides on bare rutile SnO₂(110)", "what_changes": "the number of Cl", "about": "These values are gathered from the members' own records, and the series may have further members that aren't given here. A pair of members is compared in the methods that have both. The methods disagree on it if two put it in opposite orders, each by more than any stated margin, and it's otherwise too close to tell if one is within that margin. Signs are counted likewise. A percentage is null where the mean size is within the margin. Agreement between methods doesn't show that they're right.", "quantities": [{"quantity": "adsorption energy, in eV", "methods_and_checks": ["Plane-wave PAW DFT, with one adsorbate in a periodic slab's cell. A learned potential proposed the poses, r²SCAN+rVV10 relaxed the best, and the other functionals took its lowest structure, which they relaxed again on metals and left as it was elsewhere, so another form may be lower in them. Each value is for the lowest structure found in which the adsorbate stays whole, counted from the clean slab and the free adsorbate, and is negative for binding. A member that reacted in every start, or in effect in its lowest structure, is missing. Reactions weren't searched for and no barrier was calculated, so a member with no remark on a lower product may be only metastable too. Members can also differ in their cell, as each one's coverage shows, and unlike surfaces in their slab's thickness and in how fully they're ended."], "members": [{"member": "AlMe3", "note": "0.8 per nm²; C partly bonded to the surface's Sn at 2.75 Å; counted from the monomer, though its vapour can be largely dimers; the search also met a lower product of a reaction, at -3.92 eV in r²SCAN+rVV10; that product may have a partly filled band, so its energy may depend more than usual on the coverage; its class is unchecked against measurements; its own record has a doubt. ", "r²SCAN+rVV10": -1.3, "rev-vdW-DF2": -1.0, "RPBE-D3": -0.87, "HSE06-D3": -1.33, "ωB97M-V": -1.34}, {"member": "AlMe2Cl", "note": "0.8 per nm²; Al bonded to the surface's O at 1.82 Å; counted from the monomer, though its vapour can be largely dimers; the search also met a lower product of a reaction, at -4.18 eV in r²SCAN+rVV10; that product may have a partly filled band, so its energy may depend more than usual on the coverage; its class is unchecked against measurements; its own record has a doubt", "r²SCAN+rVV10": -2.97, "rev-vdW-DF2": -2.57, "RPBE-D3": -2.38, "HSE06-D3": -3.06, "ωB97M-V": -3.05}, {"member": "AlCl3", "note": "0.8 per nm²; Al bonded to the surface's O at 1.90 Å, with 2 Al–Cl bonds much stretched; counted from the monomer, though its vapour can be largely dimers; its class is unchecked against measurements; its own record has a doubt", "r²SCAN+rVV10": -3.47, "rev-vdW-DF2": -2.95, "RPBE-D3": -2.68, "HSE06-D3": -3.59, "ωB97M-V": -3.63}], "agreement": {"margin": 0.05, "all methods": {"on_each_member's_sign": {"agree": 3, "disagree": 0}, "on_each_pair's_order": {"agree": 3, "disagree": 0}}, "rev-vdW-DF2 against r²SCAN+rVV10": {"on_each_member's_sign": {"agree": 3, "disagree": 0}, "on_each_pair's_order": {"agree": 3, "disagree": 0}, "mean_difference": 0.407, "mean_absolute_difference_as_percent_of_the_mean_size": 15.8, "mean_absolute_difference_in_changes_between_members_as_percent_of_their_mean_size": 10.1}, "RPBE-D3 against r²SCAN+rVV10": {"on_each_member's_sign": {"agree": 3, "disagree": 0}, "on_each_pair's_order": {"agree": 3, "disagree": 0}, "mean_difference": 0.603, "mean_absolute_difference_as_percent_of_the_mean_size": 23.4, "mean_absolute_difference_in_changes_between_members_as_percent_of_their_mean_size": 16.6}, "HSE06-D3 against r²SCAN+rVV10": {"on_each_member's_sign": {"agree": 3, "disagree": 0}, "on_each_pair's_order": {"agree": 3, "disagree": 0}, "mean_difference": -0.08, "mean_absolute_difference_as_percent_of_the_mean_size": 3.1, "mean_absolute_difference_in_changes_between_members_as_percent_of_their_mean_size": 4.1}, "ωB97M-V against r²SCAN+rVV10": {"on_each_member's_sign": {"agree": 3, "disagree": 0}, "on_each_pair's_order": {"agree": 3, "disagree": 0}, "mean_difference": -0.0933, "mean_absolute_difference_as_percent_of_the_mean_size": 3.6, "mean_absolute_difference_in_changes_between_members_as_percent_of_their_mean_size": 5.5}}}]}